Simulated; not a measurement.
{"material": "I4/mcm CuAl₂(110) on Pnma SrSnO₃(010)", "family": "metals on semiconductors and insulators", "design": {"substrate": "SrSnO3", "film": "CuAl2", "fit": 1}, "method": "One abrupt interface between two stoichiometric slabs in vacuum, at 0 K, with the film strained to the substrate. Each crystal was relaxed beforehand in r²SCAN+rVV10 in VASP. The learned potential PET-MAD ranked its faces and endings, and with D3 chose the arrangement, and but for a ferromagnet set the film's thinning and inner displacements and each slab's far face, which DFT holds as they are. r²SCAN+rVV10 in our DFT code (PAW, 480 eV, dipole correction) relaxed up to 6 Å on each side of the interface, and the same atoms of each slab alone, for up to three pairs of endings. The values are those of the pair with the highest work of separation less what its two cuts cost in the potential. Band edges are those of the unstrained bulk crystals in HSE06, plus any spin–orbit shift from r²SCAN in VASP, lined up by the atoms' potentials in each slab's middle, and followed to the interface along any field there.", "check_against_measurements": {"summary": "The barriers were compared with published measurements on 249 pairs, whatever face was measured and with a pair's two barriers related by its measured gap, and were 0.45 eV off for electrons and 0.53 for holes (root mean square), with the largest misses on wide gaps. Their differences between two substrates under one metal beat predicting none, though for electrons only narrowly without the gaps of over 5 eV, but those between two metals on one substrate didn't: they were 0.44 eV off against 0.38, though 70% of those measured at 0.2 eV or more had the right sign. The works were compared with those of 62 pairs, mostly from liquid drops on ceramics or glass and then raised by 28% (the median by which the solid metals' calculated surface energies exceed their liquids' measured surface tensions), and were 0.76 J/m² too high on average, most of all on nitrides, SiC and diamond, and their differences were worse than predicting none (1.04 against 0.54 J/m²). The dipole is unchecked. Where two metals' barriers were calculated to differ by 0.65 eV or more, the measured difference was typically a third of that, so a ranking of metals is the calculation's, and may not hold in real contacts. The 25 electron barriers that were calculated at 0.6 eV or less, with 1.5 eV or more for holes, were 0.5 eV too low on average. About a fifth of the library was added after this comparison: most of its magnets, ordered alloys and semimetals, every crystal of over 24 atoms, and those with Pr, Nd or a noble gas. Eleven electron barriers with those metals, seven of them Cr's, were then 0.77 eV off, or 0.43 without Cr on BN, which was 2.2 eV too low. Three more were stopped unfinished.", "properties": {"electron barrier": {"bar": "missed, with an error in a change of substrate of 0.63 eV, against a bar of 0.40 and 1.31 for predicting no change", "least_change_taken_as_resolved": "0.65 eV"}, "hole barrier": {"bar": "missed, with an error in a change of substrate of 0.80 eV, against a bar of 0.40 and 1.71 for predicting no change", "least_change_taken_as_resolved": "0.8 eV"}}, "failed": {"a barrier's change between two metals on one substrate": "an error of 0.44 eV, against a bar of 0.40 and 0.38 for predicting no change", "work of separation": "an error in a change of 1.04 J/m², against a bar of 0.45 and 0.54 for predicting no change"}}, "warnings": ["Nothing tests whether the two crystals would react, or whether this interface could be grown. Other faces, endings or oxygen contents can give very different values."], "caution": "Some of these results are doubtful; see the notes after them.", "substrate": {"formula": "SrSnO3", "space_group": "Pnma", "lattice_lengths_A": [5.719, 8.081, 5.718], "face": "(010)", "cells_in_the_ending": 1, "outer_planes_before_relaxing": "Sn₂O₂, O₂ at 0.6 Å, Sr₂O₂ at 2.3 Å", "hse06_gap_eV": 3.57, "spin_orbit_coupling_included": true, "bare_ionisation_energy_eV": 7.12, "bare_electron_affinity_eV": 3.54}, "film": {"formula": "CuAl2", "space_group": "I4/mcm", "lattice_lengths_A": [5.99, 5.99, 4.791], "face": "(110)", "cells_in_the_ending": 1, "outer_planes_before_relaxing": "Al₂, Al at 1.3 Å, Cu₂ at 2.1 Å, Al at 2.9 Å", "bare_work_function_eV": 4.51}, "fit": "5 cells of CuAl₂(110) on 3 of SrSnO₃(010), with [1-1-3] along [101], in 98.1 Å² and 240 atoms; the film is strained by +0.0% and −3.3% in the plane and +1.3% along its normal", "values": {"electron_barrier_eV": -0.05, "hole_barrier_eV": 3.62, "work_of_separation_J_per_m2": 2.7, "shortest_distance_across_A": 1.72, "interface_dipole_eV": 1.01}, "standard_errors": {"electron_barrier_eV": 0.2, "hole_barrier_eV": 0.2}, "definitions": {"electron_barrier_eV": "The substrate's conduction edge less the Fermi level.", "hole_barrier_eV": "The Fermi level less the substrate's valence edge.", "work_of_separation_J_per_m2": "The energy to part the interface into two relaxed slabs, with the film still strained.", "shortest_distance_across_A": "The shortest distance between an atom of the substrate and one of the film.", "interface_dipole_eV": "How far joining raises the film's levels against the substrate's, from where a common vacuum level puts them.", "standard_errors": "Rough allowances for tied endings, a field in a slab or charge in r²SCAN's bands. They aren't statistical, and leave out the method's own error."}, "search": ["the learned potential PET-MAD, with D3's dispersion, relaxed 64 placings of 4 pairs of endings, and has a work of separation of 2.90 J/m² for this one", "SrSnO₃ ends, before relaxing and in one cell of its face, in Sn₂O₂, O₂ at 0.6 Å, Sr₂O₂ at 2.3 Å", "CuAl₂ ends, before relaxing and in one cell of its face, in Al₂, Al at 1.3 Å, Cu₂ at 2.1 Å, Al at 2.9 Å"], "other_endings": ["in the same DFT with CuAl₂ ending in Al, Cu₂ at 0.8 Å, Al at 1.5 Å, Al₂ at 2.9 Å, which ranks 0.51 J/m² behind: electron barrier −0.14 eV, hole barrier 3.71 eV, dipole +1.00 eV and work of separation 2.19 J/m²", "in the same DFT with SrSnO₃ ending in Sr₂O₂, Sn₂O₂ at 1.9 Å, O₂ at 2.3 Å and CuAl₂ ending in Al, Cu₂ at 0.8 Å, Al at 1.5 Å, Al₂ at 2.9 Å, which ranks 1.21 J/m² behind: electron barrier −0.07 eV, hole barrier 3.64 eV, dipole +2.70 eV and work of separation 1.50 J/m²"], "bonding": "shortest distance across 1.72 Å (Al–O, the film's atom first); contacts within 1.17 times their covalent radii and 0.7 Å of both atoms' shortest: Al–O 12.2 per nm² at 1.72–1.89 Å, Al–Sn 2.0 per nm² at 2.77–2.82 Å", "structure": {"cell_A": [[5.718, 5.719, 0.0], [-11.436, 5.719, 0.0], [0.0, 0.0, 46.08]], "symbols": "Sr Sr O O O O Sn Sn O O Sr Sr O O O O Sn Sn O O Sr Sr O O O O Sn Sn O O Sr Sr O O O O Sn Sn O O Sr Sr O O O O Sn Sn O O Sr Sr O O O O Sn Sn O O Sr Sr O O O O Sn Sn O O Sr Sr O O O O Sn Sn O O Sr Sr O O O O Sn Sn O O Sr Sr O O O O Sn Sn O O Sr Sr O O O O Sn Sn O O Sr Sr O O O O Sn Sn O O Sr Sr O O O O Sn Sn O O Sr Sr O O O O Sn Sn O O Sr Sr O O O O Sn Sn O O Al Cu Cu Al Al Al Al Cu Cu Al Al Al Al Cu Cu Al Al Al Al Cu Cu Al Al Al Al Cu Cu Al Al Al Al Cu Cu Al Al Al Al Cu Cu Al Al Al Al Cu Cu Al Al Al Al Cu Cu Al Al Al Al Cu Cu Al Al Al Al Cu Cu Al Al Al Al Cu Cu Al Al Al Al Cu Cu Al Al Al Al Cu Cu Al Al Al Al Cu Cu Al Al Al", "substrate_atoms": 150, "positions_from_the_learned_potential_A": [[-8.66, 5.52, 7.29], [0.09, 8.39, 7.29], [-3.15, 8.66, 7.11], [-5.42, 5.81, 7.11], [-1.68, 6.89, 8.91], [-6.9, 4.03, 8.91], [-2.85, 8.56, 9.13], [-5.73, 5.71, 9.12], [-4.04, 10.24, 9.4], [-4.53, 7.38, 9.4], [-2.88, 5.88, 11.18], [-5.69, 8.74, 11.18], [-2.49, 8.5, 11.15], [-6.09, 5.64, 11.15], [-4.48, 7.33, 12.89], [-4.1, 10.19, 12.89], [-5.72, 5.72, 13.18], [-2.86, 8.58, 13.18], [-6.96, 4.1, 13.46], [-1.62, 6.96, 13.46], [-8.55, 5.57, 15.2], [-0.03, 8.43, 15.2], [-3.24, 8.65, 15.2], [-5.34, 5.79, 15.2], [-1.62, 6.96, 16.93], [-6.96, 4.1, 16.93], [-2.86, 8.58, 17.22], [-5.72, 5.72, 17.22], [-4.1, 10.19, 17.5], [-4.48, 7.33, 17.5], [-2.89, 5.87, 19.24], [-5.69, 8.73, 19.24], [-2.48, 8.51, 19.24], [-6.1, 5.65, 19.24], [-4.44, 7.31, 20.94], [-4.14, 10.16, 20.97], [-5.71, 5.75, 21.25], [-2.86, 8.58, 21.24], [-7.03, 4.19, 21.5], [-1.56, 7.04, 21.52], [-8.49, 5.66, 23.13], [-5.64, 2.84, 23.06], [-3.29, 8.52, 23.28], [-5.29, 5.82, 23.28], [-2.0, 6.91, 25.36], [-6.98, 4.08, 24.6], [-2.93, 8.88, 25.31], [-5.89, 5.6, 25.32], [-9.58, 6.82, 25.83], [-4.51, 7.07, 26.39], [2.77, 5.52, 7.29], [-5.63, 8.39, 7.29], [2.56, 2.95, 7.11], [-11.14, 5.81, 7.11], [-7.4, 6.89, 8.91], [-6.9, 9.75, 8.91], [-8.57, 8.56, 9.13], [-5.73, 11.42, 9.12], [1.67, 4.52, 9.4], [1.19, 1.66, 9.4], [-8.6, 5.88, 11.18], [0.02, 3.02, 11.18], [-8.2, 8.5, 11.15], [5.35, 5.64, 11.15], [1.24, 1.62, 12.89], [1.62, 4.47, 12.89], [0.0, 0.0, 13.18], [2.86, 2.86, 13.18], [-6.96, 9.82, 13.46], [-7.34, 6.96, 13.46], [2.89, 5.57, 15.2], [-5.75, 8.43, 15.2], [2.48, 2.93, 15.2], [-11.06, 5.79, 15.2], [-7.34, 6.96, 16.93], [-6.96, 9.82, 16.93], [2.86, 2.86, 17.22], [0.0, 0.0, 17.22], [1.62, 4.47, 17.5], [1.24, 1.62, 17.5], [-8.61, 5.87, 19.24], [0.03, 3.01, 19.24], [-8.2, 8.51, 19.24], [5.34, 5.65, 19.24], [1.27, 1.59, 21.02], [1.57, 4.47, 21.06], [-5.71, 11.42, 21.25], [2.83, 2.88, 21.26], [-7.05, 9.89, 21.55], [-7.3, 7.06, 21.52], [2.87, 5.67, 23.19], [-5.73, 8.49, 23.11], [2.3, 2.88, 23.39], [-10.93, 5.6, 23.33], [-7.04, 7.14, 24.7], [-7.22, 9.93, 24.76], [-8.42, 8.43, 25.29], [-5.8, 11.3, 25.33], [1.99, 4.01, 26.66], [0.17, 1.96, 27.66], [-2.94, 5.52, 7.29], [0.09, 2.67, 7.29], [-3.15, 2.95, 7.11], [0.3, 5.81, 7.11], [-1.68, 1.17, 8.91], [-1.18, 4.03, 8.91], [-2.85, 2.85, 9.13], [-0.01, 5.71, 9.12], [-4.04, 4.52, 9.4], [1.19, 7.38, 9.4], [2.84, 5.88, 11.18], [-5.69, 3.02, 11.18], [-2.49, 2.78, 11.15], [-0.37, 5.64, 11.15], [1.24, 7.33, 12.89], [-4.1, 4.47, 12.89], [0.0, 5.72, 13.18], [-2.86, 2.86, 13.18], [-1.24, 4.1, 13.46], [-1.62, 1.24, 13.46], [-2.83, 5.57, 15.2], [-0.03, 2.71, 15.2], [-3.24, 2.93, 15.2], [0.38, 5.79, 15.2], [-1.62, 1.24, 16.93], [-1.24, 4.1, 16.93], [-2.86, 2.86, 17.22], [0.0, 5.72, 17.22], [-4.1, 4.47, 17.5], [1.24, 7.33, 17.5], [2.83, 5.87, 19.24], [-5.69, 3.01, 19.24], [-2.48, 2.79, 19.24], [-0.38, 5.65, 19.24], [1.3, 7.31, 20.96], [-4.14, 4.42, 21.05], [-0.01, 5.75, 21.25], [-2.84, 2.86, 21.24], [-1.29, 4.17, 21.54], [-1.55, 1.28, 21.54], [-2.84, 5.6, 23.16], [-0.09, 2.72, 23.16], [-3.19, 2.8, 23.34], [0.34, 6.0, 23.33], [-1.32, 1.33, 24.78], [-1.22, 4.22, 24.83], [-2.61, 2.86, 25.36], [-0.09, 5.85, 25.4], [-3.98, 4.75, 25.38], [0.42, 8.05, 26.8], [2.5, 6.54, 38.97], [-2.64, 3.11, 38.45], [-4.93, 2.54, 38.5], [-0.92, 1.39, 37.73], [-3.61, 2.11, 36.35], [2.91, 5.25, 36.35], [-0.92, 1.39, 35.02], [-4.92, 2.53, 34.23], [-2.64, 3.1, 34.24], [2.51, 6.53, 33.43], [-1.34, 2.66, 32.12], [5.18, 5.82, 32.09], [2.58, 6.55, 30.77], [-2.66, 3.09, 29.78], [-4.94, 2.54, 30.04], [-0.95, 1.43, 29.01], [-3.77, 2.01, 27.68], [2.83, 5.26, 27.79], [-6.65, 4.25, 38.97], [-6.07, 6.54, 38.45], [-8.36, 5.97, 38.5], [-4.36, 4.82, 37.73], [-7.05, 5.54, 36.35], [-0.52, 8.68, 36.35], [-4.35, 4.82, 35.02], [-8.36, 5.96, 34.23], [-6.07, 6.53, 34.24], [-6.64, 4.25, 33.43], [-4.77, 6.1, 32.08], [-3.97, 3.54, 32.09], [-6.73, 4.24, 30.76], [-6.09, 6.57, 29.95], [-8.4, 5.98, 29.86], [-4.45, 4.83, 29.21], [-7.02, 5.53, 27.88], [-0.63, 8.76, 27.97], [1.36, 1.96, 38.97], [1.93, 4.25, 38.45], [-0.35, 3.68, 38.5], [-7.79, 8.25, 37.73], [0.96, 3.25, 36.35], [-9.67, 6.4, 36.35], [-7.78, 8.25, 35.02], [-0.35, 3.68, 34.23], [1.94, 4.25, 34.24], [1.37, 1.96, 33.43], [3.26, 3.8, 32.09], [-7.41, 6.97, 32.08], [1.32, 1.96, 30.78], [1.94, 4.2, 29.96], [-0.41, 3.7, 30.09], [-7.74, 8.25, 28.96], [0.63, 3.67, 27.81], [-9.75, 6.6, 27.62], [-2.07, 5.39, 38.97], [-1.5, 7.68, 38.45], [-3.78, 7.11, 38.5], [0.22, 5.97, 37.73], [-2.47, 6.68, 36.35], [-1.67, 4.11, 36.35], [0.22, 5.96, 35.02], [-3.78, 7.11, 34.23], [-1.49, 7.68, 34.24], [-2.07, 5.39, 33.43], [-0.18, 7.25, 32.12], [0.63, 4.7, 32.12], [-2.17, 5.39, 30.88], [-1.51, 7.6, 29.93], [-3.8, 7.15, 29.96], [0.32, 5.98, 29.38], [-3.14, 5.94, 26.35], [-1.85, 4.92, 28.29], [-5.5, 8.83, 38.97], [-10.65, 5.39, 38.45], [4.22, 4.82, 38.5], [-3.21, 9.4, 37.73], [-5.9, 10.12, 36.35], [-5.1, 7.54, 36.35], [-3.21, 9.4, 35.02], [4.22, 4.82, 34.23], [-10.64, 5.39, 34.24], [-5.5, 8.82, 33.43], [-9.33, 4.96, 32.05], [-2.83, 8.12, 32.09], [-5.55, 8.86, 30.77], [-10.66, 5.43, 29.91], [4.2, 4.84, 29.9], [-3.21, 9.39, 29.01], [-5.88, 10.16, 27.86], [-5.14, 7.71, 27.91]], "relaxed_positions_A": [[-8.66, 5.52, 7.29], [0.09, 8.39, 7.29], [-3.15, 8.66, 7.11], [-5.42, 5.81, 7.11], [-1.68, 6.89, 8.91], [-6.9, 4.03, 8.91], [-2.85, 8.56, 9.13], [-5.73, 5.71, 9.12], [-4.04, 10.24, 9.4], [-4.53, 7.38, 9.4], [-2.88, 5.88, 11.18], [-5.69, 8.74, 11.18], [-2.49, 8.5, 11.15], [-6.09, 5.64, 11.15], [-4.48, 7.33, 12.89], [-4.1, 10.19, 12.89], [-5.72, 5.72, 13.18], [-2.86, 8.58, 13.18], [-6.96, 4.1, 13.46], [-1.62, 6.96, 13.46], [-8.55, 5.57, 15.2], [-0.03, 8.43, 15.2], [-3.24, 8.65, 15.2], [-5.34, 5.79, 15.2], [-1.62, 6.96, 16.93], [-6.96, 4.1, 16.93], [-2.86, 8.58, 17.22], [-5.72, 5.72, 17.22], [-4.1, 10.19, 17.5], [-4.48, 7.33, 17.5], [-2.89, 5.87, 19.24], [-5.69, 8.73, 19.24], [-2.48, 8.51, 19.24], [-6.1, 5.65, 19.24], [-4.45, 7.31, 20.91], [-4.14, 10.16, 20.94], [-5.71, 5.75, 21.26], [-2.86, 8.59, 21.24], [-7.02, 4.18, 21.49], [-1.57, 7.03, 21.47], [-8.49, 5.67, 23.18], [-5.67, 2.83, 23.1], [-3.26, 8.52, 23.25], [-5.29, 5.83, 23.26], [-1.97, 6.91, 25.31], [-6.99, 4.12, 24.6], [-2.92, 8.87, 25.33], [-5.88, 5.61, 25.38], [-9.55, 6.8, 25.83], [-4.43, 7.07, 26.44], [2.77, 5.52, 7.29], [-5.63, 8.39, 7.29], [2.56, 2.95, 7.11], [-11.14, 5.81, 7.11], [-7.4, 6.89, 8.91], [-6.9, 9.75, 8.91], [-8.57, 8.56, 9.13], [-5.73, 11.42, 9.12], [1.67, 4.52, 9.4], [1.19, 1.66, 9.4], [-8.6, 5.88, 11.18], [0.02, 3.02, 11.18], [-8.2, 8.5, 11.15], [5.35, 5.64, 11.15], [1.24, 1.62, 12.89], [1.62, 4.47, 12.89], [0.0, 0.0, 13.18], [2.86, 2.86, 13.18], [-6.96, 9.82, 13.46], [-7.34, 6.96, 13.46], [2.89, 5.57, 15.2], [-5.75, 8.43, 15.2], [2.48, 2.93, 15.2], [-11.06, 5.79, 15.2], [-7.34, 6.96, 16.93], [-6.96, 9.82, 16.93], [2.86, 2.86, 17.22], [0.0, 0.0, 17.22], [1.62, 4.47, 17.5], [1.24, 1.62, 17.5], [-8.61, 5.87, 19.24], [0.03, 3.01, 19.24], [-8.2, 8.51, 19.24], [5.34, 5.65, 19.24], [1.26, 1.59, 20.99], [1.58, 4.46, 21.02], [-5.71, 11.42, 21.27], [2.83, 2.87, 21.27], [-7.05, 9.88, 21.54], [-7.31, 7.04, 21.5], [2.86, 5.68, 23.2], [-5.71, 8.5, 23.13], [2.31, 2.85, 23.37], [-10.94, 5.6, 23.31], [-7.01, 7.16, 24.68], [-7.25, 9.94, 24.73], [-8.41, 8.42, 25.3], [-5.83, 11.3, 25.34], [1.99, 3.95, 26.68], [0.18, 1.94, 27.65], [-2.94, 5.52, 7.29], [0.09, 2.67, 7.29], [-3.15, 2.95, 7.11], [0.3, 5.81, 7.11], [-1.68, 1.17, 8.91], [-1.18, 4.03, 8.91], [-2.85, 2.85, 9.13], [-0.01, 5.71, 9.12], [-4.04, 4.52, 9.4], [1.19, 7.38, 9.4], [2.84, 5.88, 11.18], [-5.69, 3.02, 11.18], [-2.49, 2.78, 11.15], [-0.37, 5.64, 11.15], [1.24, 7.33, 12.89], [-4.1, 4.47, 12.89], [0.0, 5.72, 13.18], [-2.86, 2.86, 13.18], [-1.24, 4.1, 13.46], [-1.62, 1.24, 13.46], [-2.83, 5.57, 15.2], [-0.03, 2.71, 15.2], [-3.24, 2.93, 15.2], [0.38, 5.79, 15.2], [-1.62, 1.24, 16.93], [-1.24, 4.1, 16.93], [-2.86, 2.86, 17.22], [0.0, 5.72, 17.22], [-4.1, 4.47, 17.5], [1.24, 7.33, 17.5], [2.83, 5.87, 19.24], [-5.69, 3.01, 19.24], [-2.48, 2.79, 19.24], [-0.38, 5.65, 19.24], [1.3, 7.31, 20.92], [-4.14, 4.43, 21.01], [-0.0, 5.75, 21.25], [-2.85, 2.86, 21.25], [-1.29, 4.16, 21.51], [-1.56, 1.27, 21.52], [-2.83, 5.61, 23.16], [-0.09, 2.72, 23.15], [-3.21, 2.8, 23.31], [0.33, 5.98, 23.27], [-1.33, 1.34, 24.76], [-1.21, 4.22, 24.8], [-2.61, 2.88, 25.36], [-0.05, 5.83, 25.4], [-3.94, 4.78, 25.34], [0.44, 8.13, 26.83], [2.47, 6.52, 39.04], [-2.68, 3.09, 38.53], [-4.96, 2.52, 38.58], [-0.96, 1.38, 37.8], [-3.65, 2.1, 36.43], [2.87, 5.24, 36.43], [-0.96, 1.38, 35.09], [-4.96, 2.52, 34.3], [-2.67, 3.09, 34.32], [2.47, 6.52, 33.51], [-1.36, 2.67, 32.16], [5.17, 5.82, 32.14], [2.58, 6.54, 30.81], [-2.66, 3.08, 29.79], [-4.94, 2.52, 30.09], [-0.92, 1.42, 29.04], [-3.77, 1.99, 27.69], [2.82, 5.22, 27.81], [-6.68, 4.24, 39.04], [-6.11, 6.52, 38.53], [-8.4, 5.95, 38.58], [-4.39, 4.81, 37.8], [-7.08, 5.53, 36.43], [-0.56, 8.67, 36.43], [-4.39, 4.81, 35.09], [-8.39, 5.95, 34.3], [-6.1, 6.52, 34.32], [-6.68, 4.23, 33.51], [-4.8, 6.09, 32.14], [-3.99, 3.52, 32.15], [-6.75, 4.21, 30.8], [-6.09, 6.56, 29.99], [-8.41, 5.98, 29.88], [-4.45, 4.81, 29.31], [-7.0, 5.55, 27.91], [-0.63, 8.77, 28.02], [1.32, 1.95, 39.04], [1.9, 4.24, 38.53], [-0.39, 3.67, 38.58], [-7.82, 8.24, 37.8], [0.92, 3.24, 36.43], [-9.71, 6.38, 36.43], [-7.82, 8.24, 35.09], [-0.39, 3.66, 34.3], [1.9, 4.23, 34.32], [1.33, 1.95, 33.51], [3.24, 3.8, 32.15], [-7.43, 6.96, 32.12], [1.34, 1.95, 30.81], [1.94, 4.18, 29.99], [-0.4, 3.7, 30.13], [-7.71, 8.24, 28.98], [0.62, 3.66, 27.84], [-9.75, 6.58, 27.62], [-2.11, 5.38, 39.04], [-1.53, 7.67, 38.53], [-3.82, 7.1, 38.58], [0.18, 5.95, 37.8], [-2.51, 6.67, 36.43], [-1.7, 4.1, 36.43], [0.19, 5.95, 35.09], [-3.82, 7.09, 34.3], [-1.53, 7.67, 34.32], [-2.1, 5.38, 33.51], [-0.2, 7.24, 32.17], [0.61, 4.69, 32.17], [-2.14, 5.38, 30.93], [-1.51, 7.56, 29.93], [-3.8, 7.12, 30.03], [0.37, 5.97, 29.35], [-3.07, 5.94, 26.35], [-1.85, 4.95, 28.33], [-5.54, 8.81, 39.04], [-10.68, 5.38, 38.53], [4.18, 4.81, 38.58], [-3.25, 9.38, 37.8], [-5.94, 10.1, 36.43], [-5.13, 7.53, 36.43], [-3.24, 9.38, 35.09], [4.19, 4.81, 34.3], [-10.68, 5.38, 34.32], [-5.53, 8.81, 33.51], [-9.36, 4.96, 32.11], [-2.85, 8.11, 32.14], [-5.51, 8.86, 30.81], [-10.67, 5.42, 29.93], [4.21, 4.83, 29.95], [-3.21, 9.39, 29.01], [-5.88, 10.12, 27.89], [-5.1, 7.68, 27.95]], "largest_force_eV_per_A": 0.057}, "notes_on_the_results": {"known_limit": "The crystals have begun to react or mix, which the values include, where atoms have lost at least half of their shortest bonds to their own crystal and are bonded to the other: 3 O of SrSnO₃ (from Sn to Al) and 1 Al of CuAl₂ (from Cu to O). Against measurements of liquid metals on crystals with a gap, this method's works of separation did worse than predicting no change. They are those of ideal, clean faces, and can be many times the measured ones, above all on diamond, SiC and nitrides. Where a line on other endings gives only their values, their warnings weren't printed. Such an ending may have a field, charge in its bands, next to no gap or rearranged atoms, as about half of those in a test of junctions did.", "warnings": ["The Fermi level has reached r²SCAN's own conduction band, whose carriers hold it back, so the barriers are less sure. The edges are read just behind the relaxed atoms.", "A negative barrier's size isn't reliable, since the edges were corrected after the charge had settled, and the k-mesh misses the band's extremum. It means that there is little or no barrier, and that the other is about the gap.", "The interface has rearranged, moving an atom of O in SrSnO₃ by 2.4 Å and an atom of Al in CuAl₂ by 1.8 Å. The work includes that, and another search could end elsewhere."]}, "run_times": ["structure search with the learned potential PET-MAD and D3 (240 atoms): 1,020 s on 16 vCPUs (AMD EPYC).", "r²SCAN+rVV10 potentials and edges of a bulk crystal in our DFT code (20 atoms): 15 s on 16 vCPUs (AMD EPYC).", "HSE06 band edges of a bulk crystal in our DFT code (20 atoms): 12 s on 60 vCPUs (AMD EPYC).", "r²SCAN+rVV10 relaxation of a slab in our DFT code, 7 runs (90 to 240 atoms): 80 to 1,089 s each on 16 vCPUs (AMD EPYC, Intel Xeon).", "r²SCAN+rVV10 single point of a slab in our DFT code, 3 runs (240 atoms): 278 to 367 s each on 60 vCPUs (AMD EPYC).", "r²SCAN+rVV10 single point of a slab in our DFT code, 4 runs (90 to 150 atoms): 75 to 580 s each on 16 vCPUs (AMD EPYC, Intel Xeon)."]}